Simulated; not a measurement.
{"property": "nucleation of a metal on a surface: a small cluster, flat against heaped", "metal": "Sn", "atoms": 3, "substrate": "bare RuAl(110)", "series": ["Sn clusters on bare RuAl(110), by the number of atoms", "Clusters of 3 atoms on bare RuAl(110), by the metal", "Clusters of 3 Sn atoms, by the substrate"], "slab": "The slab was cut from the bulk crystal, with 4 atomic layers. The lowest 2 are held at the bulk's places. Its cell has 64 atoms. In r²SCAN+rVV10 this slab is slightly lower with weak magnetic moments, which may be an artefact of the functional.", "method": "Plane-wave PAW DFT, with a dipole correction, a 3×3 k-mesh and 0.15 eV of Gaussian smearing, from which the energies are extrapolated to none. PBEsol (cutoff 420 eV) chose the structures. r²SCAN+rVV10 (450 eV) and RPBE (420 eV) relaxed those again wherever they give a value, with no wider search. All are on r²SCAN+rVV10's lattice. In the DFT code each final energy had a search for lower electronic states with collinear spins, which doesn't try every magnetic order. There is no spin–orbit, zero-point or thermal term, and no vibrations were calculated. The free atom is in each method's lowest state, which needn't be the real atom's.", "search": "The learned potentials PET-MAD-S v1.6.0 and PET-OMat-S v1.0.0 (with D3) and a third one relaxed 370 random, grown and altered starts, and any that split or came within 4.3 Å of its periodic image was dropped. PBEsol at 420 eV on a 2×2 k-mesh shifted off Γ began to relax 12 of their low structures, and went on with 4, of which 3 had the full settings. A potential also chose some of the relaxations' steps, but every structure here ends on DFT's own forces (at most 0.06 eV/Å, or 0.08 in the other relaxed methods).", "definitions": "A cluster is heaped if an atom sits on top of others, or stands over 1.2 Å above one and clearly further from the slab, so an upright one counts. Any other is called flat, and can be tilted, puckered or even three-dimensional. Either may be a saddle. One under which a bond of the slab has parted counts apart, as reacted. Reactions, alloying and defects weren't searched for. But for their difference, the energies are of the lower of flat and heaped, and a positive binding is a gain.", "known_errors": "This method missed our own marks against measurements. In r²SCAN+rVV10, dimers' binding on metals had a median error of 47% (0.09 eV; always guessing the measured median gives 34%), too strong in 6 of 14, with the right sign in 10 of 11 changes over 0.1 eV. Lone atoms' binding, nearly all on metals, had a median error of 26% (0.53 eV; always guessing the measured median gives 15%), too strong in 21 of 26, with the right sign in 48 of 62 changes over 0.1 eV. Whether the flat cluster of six is the lower gave the observed wetting in 50 of 59 pairs, and wrongly said 'wets' in 9 and 'does not wet' in 0, while guessing that metals alone are wetted gets 50. No nitride, silica or passivated face was among these. A search of twice the effort from another seed, on 25 random pairs of this sort, ended over 0.1 eV lower for 8 of 129 structures and as much higher for 1 (by at most 1.2 eV, or 11% of that one's binding against free atoms). It found 6 forms that the first hadn't, and missed 3. With a denser mesh (and a metal one layer thicker) or a wider sheet, the binding per atom of 12 clusters of four against free atoms moved by at most 0.09 eV (2%). Heaped less flat moved by at most 0.11 eV (10% of its mean size), but for one case whose new search missed the lowest heap, by 2.0 eV.", "doubts": ["Some of these results are doubtful; see the notes after them."], "energies_eV": {"heaped less flat, for the whole cluster (positive if flat is lower)": {"PBEsol": 1.9, "r²SCAN+rVV10": 1.91, "RPBE": 1.57}, "binding per atom, against lone adatoms": {"PBEsol": -0.09, "r²SCAN+rVV10": -0.09, "RPBE": -0.08}, "binding of the last atom, against a lone adatom": {"PBEsol": -0.13, "r²SCAN+rVV10": -0.14, "RPBE": -0.13}, "binding per atom, against free atoms": {"PBEsol": 4.68, "r²SCAN+rVV10": 4.56, "RPBE": 3.73}}, "agreement_on_the_sign": {"heaped less flat, for the whole cluster (positive if flat is lower)": "all 3 methods agree", "binding per atom, against lone adatoms": "all 3 methods agree"}, "structures_in_PBEsol": {"surface_cell_ang": [[11.91, 0.0], [-5.95, 8.42]], "flat": {"shape": "a line", "raised_atoms": 0, "distances_between_neighbours_ang": [3.15, 3.16], "each_atom's_nearest_in_the_slab_ang": ["Ru 2.59, Ru 2.71", "Ru 2.59, Ru 2.71", "Ru 2.69, Ru 2.69"], "heights_over_the_clean_slab's_highest_atom_but_H_ang": [2.2, 2.2, 2.31], "largest_move_of_a_slab_atom_but_H_ang": 0.11, "bader_charge_e": 0.79, "atoms'_Hirshfeld_moments_muB": [0.0, 0.0, 0.0], "moment_of_the_cell_muB": 0.0, "work_function_eV": 4.5, "binding_within_the_cluster_lifted_off_and_frozen_eV": 4.45, "binding_of_that_frozen_cluster_to_the_slab_eV": 9.59, "distance_to_its_periodic_image_ang": 5.6, "atoms_from_its_middle_ang": ["Sn -3.16 0.00 -0.04", "Sn 3.15 0.00 -0.04", "Sn 0.00 0.00 0.07"], "nearest_slab_atoms_ang": ["Ru -4.56 0.00 -2.21", "Ru 4.56 0.00 -2.21", "Ru -1.48 0.00 -2.17", "Ru 1.48 0.00 -2.17", "Al -2.99 -2.10 -2.26", "Al 2.99 2.10 -2.26", "Al 2.99 -2.10 -2.26", "Al -2.99 2.10 -2.26", "Al 0.00 2.13 -2.25", "Al 0.00 -2.13 -2.25"]}, "heaped": {"shape": "planar", "raised_atoms": 1, "distances_between_neighbours_ang": [2.84, 2.84, 3.28], "each_atom's_nearest_in_the_slab_ang": ["Ru 4.48", "Ru 2.56, Ru 2.71", "Ru 2.56, Ru 2.71"], "heights_over_the_clean_slab's_highest_atom_but_H_ang": [4.52, 2.2, 2.2], "largest_move_of_a_slab_atom_but_H_ang": 0.12, "bader_charge_e": 0.42, "atoms'_Hirshfeld_moments_muB": [0.4, 0.1, 0.1], "moment_of_the_cell_muB": 0.6, "work_function_eV": 4.33, "binding_within_the_cluster_lifted_off_and_frozen_eV": 5.94, "binding_of_that_frozen_cluster_to_the_slab_eV": 6.19, "distance_to_its_periodic_image_ang": 8.6, "atoms_from_its_middle_ang": ["Sn 0.00 0.03 1.55", "Sn 1.64 -0.02 -0.77", "Sn -1.64 -0.02 -0.77"], "nearest_slab_atoms_ang": ["Ru 3.05 -0.02 -2.91", "Ru -3.05 -0.02 -2.91", "Ru 0.00 -0.02 -2.93", "Al 1.51 -2.13 -2.99", "Al -1.51 2.10 -2.99", "Al -1.51 -2.13 -2.99", "Al 1.51 2.10 -2.99"]}}, "lone_adatom": {"binding_against_the_free_atom_eV": {"PBEsol": 4.77, "r²SCAN+rVV10": 4.65, "RPBE": 3.81}, "in_PBEsol": {"each_atom's_nearest_in_the_slab_ang": ["Ru 2.60, Ru 2.60, Al 2.98, Al 2.98"], "heights_over_the_clean_slab's_highest_atom_but_H_ang": [2.09], "largest_move_of_a_slab_atom_but_H_ang": 0.1, "bader_charge_e": 0.27, "atoms'_Hirshfeld_moments_muB": [0.0], "moment_of_the_cell_muB": 0.0, "work_function_eV": 4.6}}, "free_atom's_unpaired_electrons": {"PBEsol": 2.0, "r²SCAN+rVV10": 2.0, "RPBE": 2.0}, "clean_slab_in_PBEsol": {"work_function_eV": 4.78}, "other_runs": "Those of the lone adatom, the clean slab and the other references are in this pair's record of two atoms, and each smaller cluster's in its own.", "notes_on_the_results": {"doubts": ["The program questioned the state or energy of the free atom in PBEsol (fractionally_occupied_shell) and the clean slab in r²SCAN+rVV10 (lower_energy_magnetic_state).", "The clean slab is magnetic in r²SCAN+rVV10, which may be an artefact, and the energies there include whatever of that magnetism the metal quenches."]}, "run_times": ["relaxations with a learned potential, and not DFT, 3 runs (67 atoms): 1 to 20 s each on one shared H100.", "search for a cluster's structures on the learned potential PET-MAD-S v1.6.0 (67 atoms): 436 s on 8 vCPUs (AMD EPYC).", "search for a cluster's structures on the learned potential PET-OMat-S v1.0.0 (67 atoms): 225 s on 8 vCPUs (AMD EPYC).", "PBEsol points of a first look at a cluster, in the DFT code, 6 runs (67 atoms): 10 to 16 s each on one H100.", "PBEsol points of a first look at a cluster (first steps chosen on PET-OMat-S v1.0.0, corrected to them), in the DFT code, 4 runs (67 atoms): 16 to 20 s each on one H100.", "PBEsol points of a first look at a cluster (first steps chosen on PET-MAD-S v1.6.0, corrected to them), in the DFT code, 2 runs (67 atoms): 16 to 17 s each on one H100.", "PBEsol points that relax a cluster (first steps chosen on PET-OMat-S v1.0.0, corrected to them), in the DFT code (67 atoms): 21 s on one H100.", "PBEsol points that relax a cluster, with the search for lower states, in the DFT code, 2 runs (67 atoms): 18 to 19 s each on one H100.", "PBEsol points that relax a cluster, with the search for lower states (first steps chosen on PET-MAD-S v1.6.0, corrected to them), in the DFT code (67 atoms): 48 s on one H100.", "r²SCAN+rVV10 points that relax a cluster, with the search for lower states, in the DFT code (67 atoms): 51 s on one H100.", "RPBE points that relax a cluster, with the search for lower states, in the DFT code (67 atoms): 22 s on one H100.", "PBEsol single points of a cluster lifted off its slab, with the search for lower states, in the DFT code, 2 runs (3 atoms): 8 to 11 s each on one H100.", "r²SCAN+rVV10 points that relax a cluster, with the search for lower states (first steps chosen on PET-MAD-S v1.6.0, corrected to them), in the DFT code (67 atoms): 78 s on one H100.", "RPBE points that relax a cluster, with the search for lower states (first steps chosen on PET-MAD-S v1.6.0, corrected to them), in the DFT code (67 atoms): 33 s on one H100."]}